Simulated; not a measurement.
{"formula": "La3Y13O24", "space_group": "C2", "property": "surface energy and band edges", "of": {"face": "(1 1 -1)", "terminations": ["YO3, with LaY at 0.17 Å, YO3 at 0.37 Å and O at 1.72 Å beneath it as cut", "O, with LaO2 at 0.14 Å beneath it as cut"]}, "method": {"name": "r²SCAN on a slab", "program": "dft"}, "notes": ["The cut breaks 11.0 Y–O (2.26 to 2.35 Å) and 3.7 La–O (2.36 to 2.49 Å) bonds per nm², for the two new faces together.", "The slab's two sides differ, so its energy and stress are their means, and any pair of numbers is in the order of the terminations.", "The slab is bare and stoichiometric. A learned potential (PET-OMat) chose its cut.", "The remaining notes are on the crystal's structure and ground state.", "The gap in r²SCAN is typically 20 to 30% too narrow, by our tests."], "caution": "Some of these results are doubtful; see the notes after them.", "structure": {"cell": {"a": 15.157, "b": 10.759, "c": 10.746, "beta": 134.78}, "sites": [["La", "2a", 0, 0, 0], ["La", "4c", 0.2199, 0.5264, 0.9707], ["Y", "2a", 0, 0.4899, 0], ["Y", "2b", 0, 0.0599, 0.5], ["Y", "2b", 0, 0.5624, 0.5], ["Y", "4c", 0.0048, 0.7742, 0.2538], ["Y", "4c", 0.0065, 0.2806, 0.2618], ["Y", "4c", 0.2191, 0.0282, 0.4716], ["Y", "4c", 0.2476, 0.7792, 0.7123], ["Y", "4c", 0.2492, 0.2751, 0.7792], ["O", "4c", 0.0971, 0.406, 0.7005], ["O", "4c", 0.0968, 0.6467, 0.9926], ["O", "4c", 0.098, 0.9076, 0.4873], ["O", "4c", 0.1056, 0.153, 0.2232], ["O", "4c", 0.1229, 0.1422, 0.771], ["O", "4c", 0.1275, 0.9043, 0.9759], ["O", "4c", 0.1298, 0.636, 0.478], ["O", "4c", 0.131, 0.4204, 0.2822], ["O", "4c", 0.1329, 0.3649, 0.0162], ["O", "4c", 0.134, 0.6855, 0.7497], ["O", "4c", 0.1421, 0.1761, 0.5242], ["O", "4c", 0.1487, 0.8749, 0.2736]], "relaxed_in": "r²SCAN", "starting_structure": "a guess, made by putting other elements into another crystal's structure, and relaxing or resizing it with learned potentials", "slab": {"atoms": 120, "thickness_A": 22.8, "surface_cell": {"a": 9.29, "b": 9.33, "gamma": 109.4}}}, "values": {"mean_surface_energy_J_per_m2": null, "ionisation_energy_eV": null, "electron_affinity_eV": null}, "ground_state": {"method": "r²SCAN", "program": "dft", "energy_above_hull_meV_per_atom": 17, "magnetic_order": "none"}, "notes_on_the_results": {"notes": ["As cut, the slab has an electric field inside, from a polar cut or from charge that passes between its sides, and it wasn't relaxed. Another termination of this face needn't have one. Such a field tilts a slab's levels, and makes its energy depend on its thickness. So its figures are unreliable, and none is given as a value."], "on_the_method": {"known_error": "None applies, since it gives no value."}}, "run_times": {"this_property": ["The learned potential PET-OMat, first guess at the structure, which DFT may not use (40 atoms): 9 s on 4 vCPUs (AMD EPYC).", "The learned potential PET-OMat, screening and relaxations of candidate slabs, 5 runs: from 70 s (at most 128 atoms, 1 face) to 5.0 min (at most 128 atoms, 12 faces) on 16 vCPUs (AMD EPYC), summing to 15 min.", "r²SCAN single point, 16 runs: from 19 s (40 atoms, 32 k-points) to 3.9 min (240 atoms, 4 k-points, cell with vacuum) on 16 vCPUs (AMD EPYC), summing to 23 min.", "r²SCAN relaxation in a fixed cell, 4 runs (4 k-points, cell with vacuum): from 27 s (80 atoms, 5 steps) to 6.5 min (240 atoms, 6 steps) on 16 vCPUs (AMD EPYC), summing to 11 min.", "r²SCAN single point with band energies, 2 runs (bands at 14 k-points, cell with vacuum): 3.3 min (120 atoms, 9 k-points) and 14 min (240 atoms, 4 k-points) on 16 vCPUs (AMD EPYC).", "r²SCAN single point with band energies, 2 runs (40 atoms, bands at 1 k-point): 24 s (2×2×2 k-mesh) and 36 s (16 k-points) on 4 vCPUs (AMD EPYC).", "HSE06 single point with band energies (40 atoms, 2×2×2 k-mesh, bands at 1 k-point): 91 s on 16 vCPUs (Intel Xeon).", "HSE06 single point, 2 runs (cell with vacuum): 2.1 min (80 atoms, 4 k-points) and 2.7 min (160 atoms, 1 k-point) on 16 vCPUs (AMD EPYC).", "Together these used 19 vCPU-hours.", "These runs were for 6 cuts of its faces together."]}}